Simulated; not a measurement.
{"reaction": "WF6 + Si(OCH3)(OSiH3)3 → W(OSi(OSiH3)3)F5 + CH3F", "site": "Si(OCH3)(OSiH3)3 stands for a methoxy group. The surface is silica.", "what": "Exchange. It breaks W–F and C–O, and makes W–O and C–F.", "about": "In area-selective deposition, unwanted growth often starts at a few sites or flaws of the surface that should stay bare. This is one first reaction at such a site, of a precursor, a fragment of one, an inhibitor, a co-reactant or a by-product. The second reactant is a small molecule that stands for one site of a surface, and its other groups only cap the bonds that would go on into the solid. It's free in the gas, so it lacks the solid's stiffness, crowding and neighbouring sites, and a cap that bends round and binds can set a value or a trend. Each molecule is taken as a monomer, though some dimerise, as many of Al's do. The entropies and rates are those of two free molecules, so they don't give a chance of sticking to a surface. The reaction was listed by rule, so the same pair may react faster in another way, and its molecules may never have been made. A complex may be held by a cap, and needn't be the lowest. Formulas show which atoms were joined at the start, and no multiple bonds.", "method": {"program": "PySCF 2.15.1, in Gaussian basis sets with density fitting. Elements beyond Kr have scalar-relativistic core potentials, and lighter ones no relativity.", "search": "The learned potential OrbMol-v2 searched each molecule's shapes, conformers and spins. It sought the path from random guesses with the bonds half made, and by drawing the free molecules together, and followed each saddle down on both sides. Isomers of one complex are taken to interconvert freely.", "structures": "The lowest few forms of each molecule and the lowest path's saddles were relaxed in ωB97X-D3(BJ), in def2-TZVP with def2-SVP on C and H. So were that path's intermediates, and the reactants' complex and the deepest one where the potential binds them by over 34 kJ/mol, in one whole spin. That functional also gave the harmonic vibrations (by finite differences), the dipoles, the Mayer bond orders and the Hirshfeld charges, whose free atoms are spherical, spin-restricted Hartree–Fock ones.", "energies": "Single points on those structures in def2-TZVPD, with no counterpoise correction. ωB97M-V is the main method, and each molecule has the spin that is lowest in it. Open shells are unrestricted, and so is a singlet saddle, pair's complex or molecule with a partly filled d shell, where ωB97X-D3(BJ) finds that lower. Those states were tested for stability only in that functional, from which the others start. The d⁰ molecules of Cr, Ru and Os were tested too, unless a doubt says otherwise, but are taken as open shells only where all four functionals prefer that by 8 kJ/mol or more, since exact exchange favours it. Other singlet molecules are restricted and untested. r²SCAN has no exact exchange, and usually puts barriers too low. Spin–orbit coupling is left out, but for the levels of free O, OH and halogen atoms, which are from separate first-order PBE0 runs in our DFT code.", "thermal_terms": "Ideal gases at 1 bar, of rigid rotors with unscaled harmonic vibrations, each in one conformer. The entropy of modes under about 100 cm⁻¹ is damped by Grimme's formula. All the methods share these terms.", "rates": "Transition-state theory from the free reactants over each saddle, with Eckart's tunnelling. That is in series with their meeting, as hard spheres 5 Å across, and with the products' parting, by detailed balance with such a meeting (or for a single product, with its falling apart at kT/h). They're forward rates, in the limit of high pressure, with any complex in a steady state. An error of 10 kJ/mol changes one eightfold at 300 °C. The shared entropies' error can be tenfold too, and isn't in the spread."}, "known_errors": ["Against measurements on small molecules, ωB97M-V missed three of our five marks. Its reaction enthalpies are off by 7 kJ/mol on average (8%) in 27 cases with no transition metal, which passed, and by 20 (24%) in 14 with one, which missed. Its 16 rates of abstraction are off threefold on average, which passed. Its 12 other rates are off twentyfold, and their changes between like cases by 106%, which missed. The worst are its only two of transition metals: Ti(NMe2)4 with NH3 is ten million times too slow, for no known reason, and Fe(CO)4 with H2, which changes spin, 20,000 times too fast. Its 20 activation energies are off by 7 kJ/mol (42%), which missed. In that order CCSD(T), which lacks that Ti case, is off by 6%, 16%, elevenfold, eightfold and 21%. Four more cases have no calculated rate. Nearly all the rates are of silanes and germanes, and none is of Mo, W, Ru, Rh or Ir, nor of an exchange between centres, a silylation, an addition to an oxo or a transfer of O.", "In 47 random cases with a rate, most of them small, a separate search from other random starts gave one over ten times higher in 1 (2%), by 300,000 times, and over ten times lower in 2.", "DFT refines only the potential's lowest saddle for a stage, unless that fails. ", "No site's model was checked against a measurement on a surface. So a small difference between two sites may be chance."], "molecules": {"WF6": {"spin": "singlet", "reacting_bonds": ["W–F 1.84 Å, order 1.09"], "charges_e": ["W +0.99"], "dipole_D": 0.0, "symmetry_number": 24}, "Si(OCH3)(OSiH3)3": {"spin": "singlet", "reacting_bonds": ["C–O 1.42 Å, order 0.87"], "charges_e": ["C -0.02"], "dipole_D": 1.13, "symmetry_number": 1}, "W(OSi(OSiH3)3)F5": {"spin": "singlet", "reacting_bonds": ["W–O 1.82 Å, order 1.27"], "charges_e": ["W +0.97"], "dipole_D": 3.04, "symmetry_number": 1}, "CH3F": {"spin": "singlet", "reacting_bonds": ["C–F 1.39 Å, order 0.86"], "charges_e": ["C -0.01"], "dipole_D": 1.96, "symmetry_number": 3}}, "reaction_enthalpy_at_298_K_kJ_mol": {"ωB97M-V": -14.5, "PW6B95-D3(BJ)": -26.9, "PBE0-D3(BJ)": -17.2, "r²SCAN-D4": -10.9, "range": "16.0 kJ/mol, 92% of their mean size", "signs": "agree"}, "of_which_zero_point_kJ_mol": -1.2, "reaction_entropy_at_298_K_J_mol_K": -20.6, "ωB97M-V_reaction_free_energy_at_1_bar_kJ_mol": {"100 °C": -6.6, "200 °C": -4.4, "300 °C": -2.1, "400 °C": 0.1}, "paths": [{"whole_spin": "singlet", "tries": 200, "path": "The lowest found. A lower one may exist.", "stages": [{"saddle_between": "the reactants' complex and the products' complex, by descents on the potential, whose saddle is like this one", "imaginary_mode_cm-1": "580i", "enthalpy_over_the_free_reactants_at_298_K_kJ_mol": {"ωB97M-V": 211.7, "PW6B95-D3(BJ)": 206.6, "PBE0-D3(BJ)": 227.8, "r²SCAN-D4": 203.1, "range": "24.7 kJ/mol, 12% of their mean size", "signs": "agree"}, "of_which_zero_point_kJ_mol": 0.9, "entropy_at_298_K_J_mol_K": -200.0, "parting": ["W–F 2.01 Å, order 0.64", "C–O 2.10 Å, order 0.27"], "forming": ["W–O 1.99 Å, order 0.75", "C–F 1.99 Å, order 0.25"], "charge_on_the_first_reactants_atoms_e": -0.17, "structure_Å": "W 0.00 0.00 0.00; F 0.50 -1.78 -0.07; F -0.68 1.70 0.19; F 1.31 0.47 1.24; F 1.48 0.42 -1.04; F -0.61 0.05 -1.83; F -0.67 -0.45 1.84; C -2.34 -1.52 1.86; H -1.86 -2.46 1.58; H -2.19 -1.18 2.89; H -3.32 -1.32 1.42; O -1.87 -0.68 -0.01; Si -2.98 -0.75 -1.24; O -4.32 -1.26 -0.46; Si -5.92 -1.17 -0.89; H -6.47 0.14 -0.47; H -6.06 -1.34 -2.35; H -6.63 -2.26 -0.17; O -2.60 -1.85 -2.35; Si -1.44 -2.33 -3.41; H -1.17 -1.27 -4.41; H -1.97 -3.54 -4.09; H -0.20 -2.69 -2.68; O -3.32 0.70 -1.85; Si -2.77 1.84 -2.90; H -2.18 1.19 -4.10; H -3.94 2.66 -3.30; H -1.77 2.71 -2.24"}]}], "rates": {"°C": [100, 200, 300, 400], "log10_rate_constant_cm3_per_molecule_and_s": {"ωB97M-V": [-46.4, -40.0, -35.7, -32.7], "PW6B95-D3(BJ)": [-45.7, -39.4, -35.2, -32.3], "PBE0-D3(BJ)": [-48.7, -41.7, -37.2, -33.9], "r²SCAN-D4": [-45.2, -39.0, -34.9, -32.0], "range": [3.5, 2.7, 2.3, 1.9]}, "ωB97M-V_log10_chance_per_collision": [-36.7, -30.3, -26.1, -23.1], "ωB97M-V_limited_at_300_°C_by": "a saddle", "ωB97M-V_tunnelling_factor_at_the_highest_saddle": [1.2, 1.1, 1.1, 1.1]}, "run_times": ["search over shapes, conformers and spins, with the learned potential OrbMol-v2, 4 runs (5 to 23 atoms): 13 to 193 s each on 4 vCPUs (AMD EPYC, Intel Xeon).", "ωB97X-D3(BJ) relaxations and vibrations, and single points in four functionals, in PySCF (7 atoms): 278 s on 8 vCPUs (AMD EPYC).", "ωB97X-D3(BJ) relaxations and vibrations, and single points in four functionals, in PySCF (21 atoms): 1,387 s on 16 vCPUs (AMD EPYC).", "ωB97X-D3(BJ) relaxations and vibrations, and single points in four functionals, in PySCF (23 atoms): 5,251 s on 32 vCPUs (AMD EPYC).", "ωB97X-D3(BJ) relaxations and vibrations, and single points in four functionals, in PySCF (5 atoms): 24 s on 4 vCPUs (AMD EPYC).", "search for a reaction's path, with the learned potential OrbMol-v2, 2 runs (28 atoms): 1,206 to 1,726 s each on 16 vCPUs (AMD EPYC).", "ωB97X-D3(BJ) saddle search and vibrations, and single points in four functionals, in PySCF (28 atoms): 3,754 s on 32 vCPUs (AMD EPYC)."]}